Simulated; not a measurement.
{"formula": "Mn12P7", "space_group": "P-6", "property": "magnetic ground state among collinear orders", "method": {"name": "r²SCAN", "program": "dft", "known_error": "On metals of V to Ni other than oxides and halides in our tests, it told rightly whether a magnet has a net moment or is an antiferromagnet in 82 of 96, made strong magnets' net moments 14% too large on average, and gave moments to 13 of 22 that have no magnetic order. Its competing phases and elements may have used any of our builds. Put on one zero, their energies agreed within 0.13 meV per atom in nine of ten, but about one magnetic run in fifty ended in another state."}, "notes": ["The moments are spins alone, and a site's is that within a sphere whose radius is about 0.4 of its atom's shortest bond.", "A label such as Mn1 counts that element's sites, in the structure's order.", "Plain r²SCAN's moments in the antiferromagnetic metals that we tested were about right where the measured ones are large, but 1 to 2 μB too high where those are about 2 μB or less. Plain r²SCAN also gives moments, small or large, to many metals that have no magnetic order.", "r²SCAN's large moments on Mn made several metals' volumes over 5% too large in our tests."], "caution": "Some of these results are doubtful; see the notes after them.", "values": {"magnetic_order": "antiferromagnetic", "kind_of_order_is_decided_in_this_method": false, "net_moment_μB_per_formula_unit": 0.0, "site_moments_μB": {"Mn1": [2.08, -2.08, 2.0, -2.0], "Mn2": [2.62, -2.62, 2.5, -2.5, 2.3, -2.3], "Mn3": [3.21, -3.21, 3.02, -3.02], "Mn4": [2.66, -2.66], "P1": [0.05, -0.05], "P2": [0.14, -0.14], "P3": [0.13, -0.13, 0.03, -0.03]}, "list_of_orders": [{"order": "parallel spins", "energy_meV_per_magnetic_atom": 0}, {"order": "the ground state's order (spins opposed in none of the Mn1–Mn4 pairs at 2.63 Å, 2/3 of the Mn1–Mn3 pairs at 2.63 Å, none of the Mn4–Mn4 pairs at 2.79 Å and none of the Mn2–Mn4 pairs at 2.80 Å)", "energy_meV_per_magnetic_atom": 10.7}, {"order": "spins opposed in none of the Mn1–Mn4 pairs at 2.63 Å, none of the Mn1–Mn3 pairs at 2.63 Å, 2/3 of the Mn4–Mn4 pairs at 2.79 Å and 2/3 of the Mn2–Mn4 pairs at 2.80 Å", "energy_meV_per_magnetic_atom": 19.0}, {"order": "spins opposed in all of the Mn1–Mn4 pairs at 2.63 Å, all of the Mn1–Mn3 pairs at 2.63 Å, none of the Mn4–Mn4 pairs at 2.79 Å and none of the Mn2–Mn4 pairs at 2.80 Å", "energy_meV_per_magnetic_atom": 67}]}, "structure": {"cell": {"a": 8.977, "c": 3.298}, "sites": [["Mn", "3j", 0.0092, 0.258, 0], ["Mn", "3j", 0.133, 0.6294, 0], ["Mn", "3k", 0.2139, 0.205, 0.5], ["Mn", "3k", 0.5219, 0.1348, 0.5], ["P", "1a", 0, 0, 0], ["P", "3j", 0.4397, 0.2796, 0], ["P", "3k", 0.1594, 0.452, 0.5]], "relaxed_in": "r²SCAN", "starting_structure": "a guess, made by putting other elements into another crystal's structure, and relaxing or resizing it with learned potentials"}, "ground_state": {"method": "r²SCAN", "program": "dft", "energy_above_hull_meV_per_atom": 16}, "notes_on_the_results": {"notes": ["By their coarse meshes of k-points, the list's energies can be several meV off.", "The magnetic order is undecided, since the lowest states are too close to rank with confidence. One of them has a net moment of 28.6 μB per formula unit, and the values are for another. Spins are opposed in 1/3 of the Mn1–Mn3 pairs at 2.68 Å and in none of the Mn1–Mn4 pairs at 2.69 Å.", "This is the lowest state found from 22 collinear starts. The list's distances and energies, per Mn, are from rougher runs with fewer k-points, on the structure relaxed from parallel spins. With the two compared states relaxed and with the full k-points, this state lies 2.0 meV per Mn below parallel spins. The list leaves out further states, from +27 up.", "In its magnetic order, a distortion strains the crystal by up to 0.3% and shifts atoms by up to 0.04 Å, which is averaged out in the structure that is given."]}}